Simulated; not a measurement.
{"property": "local vibrational modes of a defect", "host": "4H-SiC", "formula": "SiC", "defect": "P on a site of Si paired with Sc on a site of Si", "symbol": "P_Si–Sc_Si", "charge": "0", "space_group_of_the_host": "P6_3mc", "series": ["Local modes of P on a site of Si paired with another defect, in 4H-SiC", "Local modes of P_Si–Sc_Si in 4H-SiC, by charge", "Local modes of P_Si–Sc_Si(0) across hosts"], "method": "Every value is calculated by DFT, and not measured, in the plane-wave PAW program VASP 6.6.1, and is in the meta-GGA r²SCAN unless it's under another method's name. The cell has 96 sites, on the lattice of r²SCAN in our DFT code, with one mean-value k-point, a cutoff of 500 eV and the PAW files C_GW_new, P_GW, Sc_sv_GW and Si. Each run began with a rough one in PBEsol. The form and spin that it starts from were the lowest at this charge in HSE06, in a search of many sites, shapes and spins in our DFT code, on an earlier build, in which this charge is stable for some Fermi levels. That leaves out states whose carrier spreads into the host's bands. Such a search misses a lower form in about 4% of cases. r²SCAN relaxed that start, and moved the light atom (P#1) by ±0.02 Å along three axes. The other force constants began as the perfect supercell's in r²SCAN, with guessed springs for new bonds. Those that a local mode needs were then calculated, by further moves along it, until at least 95% of it lay along calculated moves. That analysis is by our own code. To compare methods, the screened hybrid HSE06 and the GGAs PBEsol and RPBE were each set to relax the defect in that cell, and to move it there along the highest of those modes, up to three (only the highest of a degenerate set), allowing for a small change in their shape. All keep that one lattice. Each method's own would change its values. There is no dispersion term, spin–orbit coupling, temperature or zero-point expansion of the lattice.", "lab_check": "For modes of heavier atoms, r²SCAN passed a check against 45 measured lines in semiconductors, with none in an oxide. It found no mode for one. Its harmonic values of the rest were 2.0% off on average and 9% at worst, and its changes between defects in one host were 8% off, with the right sign in 269 of the 270 that were over 3%. HSE06 was about 2% off, and PBEsol and RPBE 3 to 4% too low. Over both H and heavier atoms, 45 isotope shifts were 4.6% off. Most of the measured lines were read in abstracts, reviews and tables, and no mode in a gap of the host's bands was among them.", "known_error": "In 95 defects in oxides, nitrides and other crystals with wide gaps, a cell of about twice this size changed local modes by 0.5% on average and 2.6% at most, but for one that relaxed otherwise. A 2×2×2 k-mesh changed those of about 120 defects by 0.2% on average and 3% at most. Harder PAW files at 950 eV changed 115 defects' modes by 0.5% on average and 7% at most. Moving every atom changed three defects' by at most 0.2%. A mode near a band's edge can count as local in one cell and not in another, and one can be missed if it's weakly localised, above all in a gap, or if it lies mostly on a displaced neighbour. Under 1,000 cm⁻¹ HSE06's values, which come from its forces, are now and then rough. ", "definitions": "A local mode here lies outside the perfect crystal's phonon bands (over 1% above their top, or in a gap and 2.5% clear of them), and has at least 30% of its kinetic energy on the light atoms and their neighbours. The defect's other atoms may have modes of their own, which are given apart, and only where they were calculated and lie over 2% above the bands. The point group is that of the atoms within about 3 Å of the defect, to 0.05 Å. Modes that it makes degenerate are given as one, at their mean, since the cell's shape and its k-points can split them, and can lower the point group too. Wavenumbers are harmonic unless they're called anharmonic, and are for each element's commonest isotope. Whether a mode shows in infrared absorption or Raman scattering isn't calculated. A light atom's force constants and own wavenumbers are with every other atom held, along its three principal axes, and aren't lines of a spectrum. Its quartiles are those of the wavenumbers among which its kinetic energy along that axis is shared once all atoms move. Inside the host's bands these are rough, since they rest mostly on the perfect crystal's force constants, and are no sharp lines. A small v is a vacancy.", "structure_in_r²SCAN": {"shape": "One P lies on a 4-fold site of Si, with 4 C at 1.74 to 1.84 Å. One Sc lies on a 4-fold site of Si, with 4 C at 2.10 to 2.13 Å. Those two atoms are 3.12 Å apart.", "point_group": "C1", "atoms_Å": {"P#1": "0.000 0.000 0.000", "C#2": "1.470 0.668 -0.660", "C#3": "-0.031 -1.716 -0.581", "C#4": "-1.486 0.904 -0.591", "C#5": "-0.006 0.038 1.843", "Sc#6": "1.542 2.717 -0.068", "C#7": "1.532 2.709 -3.072"}, "largest_force_left_eV/Å": 0.005}, "electrons_in_r²SCAN": {"net_spin_μB": 0, "least_gap_within_one_spin_at_the_k_point_eV": 2.88, "energies_of_other_net_spins_above_it_unrelaxed_eV": {"2 μB": 2.87}}, "top_of_the_host's_phonon_bands_in_r²SCAN": "956 cm⁻¹, from the force constants of a perfect cell of 160 sites. Those lack the long-range field of the longest longitudinal optical waves, which may lie higher, or in a gap. Without that field a gap among the optical bands can also close, and a mode in it then isn't listed.", "local_modes": [{"r²SCAN_wavenumber_cm⁻¹": 689, "degeneracy": 1, "lies": "in the gap between the host's phonon bands, from 627 to 740 cm⁻¹", "motion": "It's mostly a motion of other atoms, with under a tenth of its kinetic energy on P#1.", "shares_of_its_kinetic_energy": {"C#2": 0.56, "C#7": 0.09, "Sc#6": 0.06, "C#4": 0.04, "C#3": 0.04}, "moves_for_a_longest_of_1": {"C#2": "-0.12 0.88 0.45", "C#3": "0.23 0.01 -0.11", "C#4": "-0.14 -0.23 -0.06", "C#5": "-0.08 -0.13 -0.02", "Sc#6": "-0.01 -0.14 -0.08", "C#7": "-0.01 -0.08 -0.39"}, "isotopes_in_r²SCAN": [{"change": "¹³C in place of ¹²C at C#2", "wavenumber_cm⁻¹": 673, "shift_cm⁻¹": -16.1}], "by_method_cm⁻¹": {"r²SCAN": 689, "HSE06": 692, "PBEsol": 675, "RPBE": 679}, "methods'_range_as_%_of_their_mean": 2.5}], "light_atoms_in_r²SCAN": [{"atom": "P#1", "neighbours_Å": {"C#2": 1.744, "C#3": 1.812, "C#4": 1.837, "C#5": 1.843}, "principal_axes": [{"axis": "-0.82 -0.48 0.31", "force_constant_eV/Å²": 35.3, "own_wavenumber_cm⁻¹": 557, "quartiles_cm⁻¹": [340, 450, 600]}, {"axis": "-0.43 0.87 0.22", "force_constant_eV/Å²": 29.5, "own_wavenumber_cm⁻¹": 508, "quartiles_cm⁻¹": [340, 430, 580]}, {"axis": "0.38 -0.05 0.92", "force_constant_eV/Å²": 28.4, "own_wavenumber_cm⁻¹": 500, "quartiles_cm⁻¹": [340, 420, 540]}]}], "bonds_by_method_Å": {"mean from P#1 to C#2 and C#3": {"r²SCAN": 1.778, "HSE06": 1.777, "PBEsol": 1.778, "RPBE": 1.781}}, "host_crystal": {"primitive_cell_Å": ["3.0779 0.0000 0.0000", "-1.5390 2.6655 0.0000", "0.0000 0.0000 10.0772"], "supercell_matrices": {"96 sites": [[4, 2, 0], [-2, 2, 0], [1, 2, 1]]}}, "run_times": ["r²SCAN relaxation, force constants and local modes, in VASP, in the small cell (96 atoms): 1,606 s on 16 vCPUs (AMD EPYC).", "HSE06 relaxation and displacements, in VASP, in the small cell (96 atoms): 847 s on 32 vCPUs (AMD EPYC).", "PBEsol relaxation and displacements, in VASP, in the small cell (96 atoms): 218 s on 16 vCPUs (AMD EPYC).", "RPBE relaxation and displacements, in VASP, in the small cell (96 atoms): 194 s on 16 vCPUs (Intel Xeon).", "r²SCAN single point at another spin, in VASP, in the small cell (96 atoms): 184 s on 16 vCPUs (AMD EPYC)."]}